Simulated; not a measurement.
{"title": "Native point defects in NiAl", "crystal": {"formula": "NiAl", "structure": "CsCl type", "space group": "Pm-3m (221)", "r²SCAN conventional cell's edges in Å, and its angles": [2.864, 2.864, 2.864, 90.0, 90.0, 90.0]}, "method": "Plane-wave PAW DFT in our DFT code, in a periodic cell of 108 sites, at the perfect crystal's lattice at 0 K, with no spin–orbit coupling or zero-point energy. The learned potential PET-MAD proposed the starting structures, and gives none of the values. Structures and vibrations are r²SCAN's, without spin, with 0.25 eV of Gaussian smearing and k-points about 0.26 Å⁻¹ apart. Energies are single points on an interpolated mesh that is three times as fine, extrapolated from 0.15 eV of smearing to none, each with a search for lower electronic and magnetic states at 0.37 Å⁻¹. PBEsol and RPBE take those structures, scaled to their own volumes of the crystal. The smooth cutoff's middle is 480 eV in r²SCAN and 360 eV in the others. Each energy is corrected to zero pressure, by r²SCAN's stress and bulk modulus. The vibrations of 1 higher form were run separately, in 3 minutes on an H100, and aren't among its listed runs.", "lab_check": "This method missed its lab check. The main method differed from the measured values of 12 energies of vacancies' formation and migration by 12% on average; 5 elements' activation energies of self-diffusion by 3% on average; 5 elements' diffusion coefficients at high temperatures by a factor of 6.9 on average (all too low); 7 tracers' activation energies in compounds by 27% on average (5 too high); and 4 tracers' diffusion coefficients in compounds by a factor of 110 on average (all too low). Those are in Al, Co, Cu, Mo, MoSi2, Ni2Si, Ni3Al, NiAl, TiAl and W, and we found no firm value for Ru, Rh or Ir. Only the compounds' tracers were outside our limits. Compounds were taken as exactly stoichiometric, though a slight excess of one element can move their energies by more than these misses.", "our_tests": "In r²SCAN, in five or six crystals of high symmetry, cells of over twice the size moved 24 single defects' formation energies by 2% on average (0.13 eV at most), and 10 vacancies' barriers by 2% (0.08 eV). One of those cells' 9 searches for an interstitial missed its lowest form, by 0.2 eV. Denser k-points moved such energies by under 1% on average, and prefactors by up to threefold. A second search, on another potential, repeated 20 of 20 defects' barriers, and VASP's single points differed on 13 by under 1% on average (0.04 eV at most). A search can still miss a lower form or route. ", "about": "Defects are dilute and in equilibrium, which a real film may be far from at 400 °C or less. All methods take their entropies from r²SCAN's classical harmonic vibrations, with any under 1.0 THz raised to that, and with an even thermal expansion to first order. Electrons' and spins' entropies are left out. A compound's formation energies are effective ones: the slope of the Arrhenius plot of a defect's number at 300 °C, at a fixed composition, which is about zero for the defect that holds an excess. An excess of either element is held in solution, though a real crystal may shed it as another phase. Lengths are in Å, volumes in Å³, charges in e and moments in μB. Bader charges are rough, and are left out where the program found their basins unstable.", "search": "Each unlike site's vacancy or antisite was shaken, and an extra atom was tried in the holes and as dumbbells. DFT relaxed the lowest few of each. A compound's vacancy may fall lower by taking in an atom of the other element, which isn't sought here.", "supercell": [[8.5913, 8.5913, 0.0], [8.5913, 0.0, 8.5913], [8.5913, 0.0, -8.5913]], "perfect crystal, in r²SCAN": {"Al": {"mean Bader charge": 1.94, "mean Bader volume": 5.5}, "Ni": {"mean Bader charge": -1.94, "mean Bader volume": 18.0}}, "sets of far-apart defects that keep the composition, eV": {"the vacancies of one formula unit": {"r²SCAN": 2.48, "PBEsol": 2.52, "RPBE": 2.16}, "one antisite of each kind": {"r²SCAN": 2.86, "PBEsol": 2.79, "RPBE": 2.59}, "Ni's vacancy and interstitial": {"r²SCAN": 4.73, "PBEsol": 4.55, "RPBE": 4.21}, "Al's vacancy and interstitial": {"r²SCAN": 7.73, "PBEsol": 7.52, "RPBE": 6.76}}, "defects": [{"defect": "Al vacancy", "stoichiometric": {"effective formation energy, eV": {"r²SCAN": 1.8, "PBEsol": 1.85, "RPBE": 1.54}, "log10 of its share of the sites at 400 °C": {"r²SCAN": -13.9, "PBEsol": -14.3, "RPBE": -12.0}}, "0.2 at.% more Al": {"effective formation energy, eV": {"r²SCAN": 2.48, "PBEsol": 2.52, "RPBE": 2.16}, "log10 of its share of the sites at 400 °C": {"r²SCAN": -16.9, "PBEsol": -17.2, "RPBE": -14.5}}, "0.2 at.% more Ni": {"effective formation energy, eV": {"r²SCAN": 1.45, "PBEsol": 1.52, "RPBE": 1.24}, "log10 of its share of the sites at 400 °C": {"r²SCAN": -12.4, "PBEsol": -12.8, "RPBE": -10.7}}, "r²SCAN relaxation volume": -5.4, "in r²SCAN": {"parts": [{"part": "Al vacancy", "neighbours": {"Ni": "8 at 2.45", "Al": "6 at 2.84"}, "neighbours in the perfect cell": {"Ni": "8 at 2.48", "Al": "6 at 2.86"}, "neighbours' mean Bader charges": {"Ni": -1.69, "Al": 1.88}}]}, "structure": {"elements, in order": "Al53Ni54", "positions": [[4.2885, 1.4319, -1.4247], [4.2687, 1.4319, 1.4319], [12.8797, 1.4319, -4.3028], [12.8798, 4.2885, -7.1593], [7.1666, 1.4319, -4.3028], [7.1595, 1.4319, -1.4318], [7.1562, 1.4319, 1.4319], [7.1595, 1.4319, 4.2957], [15.7579, 1.4319, -1.4247], [7.1591, 4.2959, -1.4321], [7.1594, 4.2956, 1.4319], [15.7504, 4.2959, -4.2953], [15.7579, 7.1666, -7.1593], [10.0232, 1.4318, -4.3225], [10.0232, 1.4319, -1.435], [10.0232, 1.4319, 1.4319], [10.0232, 1.4319, 4.2989], [10.0232, 1.432, 7.1865], [10.0232, 4.2885, -4.3028], [10.0232, 4.2956, -1.4318], [10.0232, 4.2988, 1.4319], [10.0232, 4.2956, 4.2957], [18.6145, 4.2885, -1.4247], [10.0231, 7.1666, -1.4247], [10.0232, 7.1862, 1.432], [18.6145, 7.1666, -4.3028], [12.8869, 1.4319, -1.4318], [12.8902, 1.4319, 1.4319], [12.8869, 1.4319, 4.2956], [12.8773, 4.286, -4.3052], [12.8873, 4.2959, -1.4321], [12.8869, 4.2956, 1.4319], [12.8873, 4.296, 4.296], [12.8774, 4.286, 7.169], [12.8872, 7.1591, -4.2953], [12.8773, 7.169, -1.4222], [12.8798, 7.1666, 1.432], [12.8774, 7.169, 4.2861], [21.4785, 7.1591, -1.4322], [15.7775, 1.4319, 1.4319], [15.7603, 4.2861, -1.4223], [15.7579, 4.2884, 1.432], [15.7604, 4.286, 4.2861], [15.7604, 7.169, -4.3052], [15.7504, 7.1591, -1.4322], [15.7507, 7.1594, 1.4319], [15.7504, 7.1591, 4.296], [15.7603, 7.1691, 7.169], [18.6144, 4.2688, 1.4319], [18.6145, 7.1595, -1.4318], [18.6145, 7.1562, 1.4319], [18.6145, 7.1594, 4.2957], [21.4782, 7.1595, 1.4319], [0.0162, 0.0159, 0.0162], [2.8613, 0.0026, -2.8612], [2.8476, 0.0158, 0.0161], [2.848, 0.016, 2.8477], [2.8478, 2.8479, 0.0159], [5.7301, 0.0024, -5.7299], [5.7275, 0.0, -2.8637], [5.7251, 0.0026, 0.0025], [5.7251, 0.0026, 2.8613], [5.7275, 0.0, 5.7276], [5.7276, 2.8637, -2.8638], [5.725, 2.8612, 0.0026], [5.725, 2.8613, 2.8614], [5.7275, 5.7275, 0.0001], [8.6069, 0.0162, -5.7436], [8.5939, 0.0025, -2.8662], [8.5933, 0.002, 0.0021], [8.5933, 0.002, 2.8618], [8.5938, 0.0026, 5.73], [8.6076, 2.8476, -5.7435], [8.5938, 2.8612, -2.8662], [8.5933, 2.8618, 0.002], [8.5933, 2.8617, 2.8618], [8.5938, 2.8613, 5.7301], [8.5913, 5.7275, -2.8637], [8.5938, 5.73, 0.0026], [8.5939, 5.7299, 2.8613], [11.4525, 0.0025, -2.8663], [11.4531, 0.002, 0.0021], [11.4531, 0.002, 2.8618], [11.4388, 2.8477, -5.7435], [11.4526, 2.8613, -2.8661], [11.4531, 2.8618, 0.0021], [11.4531, 2.8618, 2.8618], [11.4526, 2.8613, 5.7301], [11.4526, 5.7251, -5.73], [11.4551, 5.7274, -2.8637], [11.4526, 5.73, 0.0025], [11.4525, 5.73, 2.8613], [11.4551, 5.7275, 5.7276], [14.3213, 0.0024, 0.0025], [14.3187, 2.8637, -2.8637], [14.3214, 2.8612, 0.0026], [14.3213, 2.8613, 2.8613], [14.3188, 5.7275, -5.7275], [14.3188, 5.7275, -2.8637], [14.3188, 5.7275, 0.0], [14.3188, 5.7275, 2.8638], [14.3189, 5.7275, 5.7276], [17.1983, 2.8479, 0.0159], [17.1827, 5.7276, -2.8638], [17.1851, 5.7251, 0.0025], [17.1851, 5.7251, 2.8613], [20.0439, 5.7251, 0.0025]]}}, {"defect": "Ni vacancy", "stoichiometric": {"effective formation energy, eV": {"r²SCAN": 0.68, "PBEsol": 0.67, "RPBE": 0.61}, "log10 of its share of the sites at 400 °C": {"r²SCAN": -5.4, "PBEsol": -5.3, "RPBE": -4.9}}, "0.2 at.% more Al": {"effective formation energy, eV": {"r²SCAN": 0.0, "PBEsol": 0.0, "RPBE": 0.0}, "log10 of its share of the sites at 400 °C": {"r²SCAN": -2.4, "PBEsol": -2.4, "RPBE": -2.4}}, "0.2 at.% more Ni": {"effective formation energy, eV": {"r²SCAN": 1.02, "PBEsol": 1.0, "RPBE": 0.92}, "log10 of its share of the sites at 400 °C": {"r²SCAN": -7.0, "PBEsol": -6.8, "RPBE": -6.2}}, "r²SCAN relaxation volume": -2.9, "in r²SCAN": {"parts": [{"part": "Ni vacancy", "neighbours": {"Al": "8 at 2.42", "Ni": "6 at 2.90"}, "neighbours in the perfect cell": {"Al": "8 at 2.48", "Ni": "6 at 2.86"}, "neighbours' mean Bader charges": {"Al": 1.83, "Ni": -2.22}}]}, "structure": {"elements, in order": "Al54Ni53", "positions": [[9.991, 1.3997, -7.1917], [4.298, 1.4368, -1.4368], [4.298, 1.4369, 1.4368], [12.8869, 1.427, -4.2957], [12.8869, 4.2957, -7.1643], [7.1545, 1.4369, -4.2933], [7.1619, 1.4295, -1.4295], [7.1619, 1.4295, 1.4294], [7.1545, 1.4369, 4.2933], [15.7829, 1.3996, -1.3996], [7.1545, 4.2933, -1.4368], [7.1544, 4.2933, 1.4369], [15.7556, 4.2956, -4.2956], [15.783, 7.1915, -7.1918], [10.0281, 1.4368, -4.2934], [10.0207, 1.4295, -1.4295], [10.0207, 1.4295, 1.4294], [10.0282, 1.4368, 4.2934], [9.9912, 1.3997, 7.1917], [10.0183, 4.2957, -4.2957], [10.0282, 4.2934, -1.4368], [10.0282, 4.2933, 1.4368], [10.0183, 4.2957, 4.2956], [18.6195, 4.298, -1.4369], [9.991, 7.1916, -1.3997], [9.991, 7.1916, 1.3997], [18.6194, 7.1546, -4.2935], [12.8846, 1.4369, -1.4368], [12.8847, 1.4369, 1.4368], [12.887, 1.427, 4.2956], [12.8869, 4.2957, -4.2957], [12.887, 4.2957, -1.427], [12.887, 4.2957, 1.427], [12.887, 4.2956, 4.2956], [12.8869, 4.2957, 7.1642], [12.887, 7.1644, -4.2957], [12.8893, 7.1545, -1.4369], [12.8894, 7.1544, 1.4369], [12.887, 7.1643, 4.2956], [21.4758, 7.1544, -1.437], [15.7829, 1.3998, 1.3995], [15.7457, 4.2981, -1.4369], [15.7458, 4.298, 1.4368], [15.7556, 4.2957, 4.2956], [15.7457, 7.1544, -4.2934], [15.7532, 7.1619, -1.4295], [15.7532, 7.162, 1.4294], [15.7458, 7.1545, 4.2933], [15.7829, 7.1915, 7.1915], [18.6194, 4.298, 1.4368], [18.612, 7.1619, -1.4295], [18.612, 7.1619, 1.4294], [18.6194, 7.1545, 4.2933], [21.4759, 7.1544, 1.4369], [2.8462, 0.0, -2.8462], [2.9027, -0.0004, 0.0001], [2.8464, 0.0001, 2.8461], [2.8463, 2.8463, 0.0], [5.7456, -0.0001, -5.7454], [5.7251, 0.0001, -2.8662], [5.7097, 0.0001, 0.0], [5.7252, 0.0, 2.8661], [5.7452, 0.0001, 5.7452], [5.7284, 2.8629, -2.8629], [5.7251, 2.8662, -0.0001], [5.7284, 2.8629, 2.8629], [5.7451, 5.7452, -0.0002], [8.5909, 0.0002, -5.6891], [8.5913, 0.0, -2.8817], [8.5914, 0.0001, -0.0001], [8.5913, 0.0001, 2.8816], [8.5914, 0.0002, 5.689], [8.5913, 2.8461, -5.7453], [8.5913, 2.8663, -2.8662], [8.5913, 2.8817, 0.0], [8.5914, 2.8661, 2.8662], [8.5914, 2.8461, 5.7452], [8.5914, 5.7452, -2.846], [8.5912, 5.6885, 0.0002], [8.5913, 5.7451, 2.846], [11.4575, 0.0001, -2.8663], [11.473, 0.0001, 0.0], [11.4575, 0.0001, 2.8662], [11.4504, 2.8591, -5.7323], [11.4542, 2.8629, -2.8629], [11.4576, 2.8663, 0.0], [11.4541, 2.8629, 2.8629], [11.4504, 2.859, 5.7323], [11.4542, 5.7284, -5.7285], [11.4503, 5.7323, -2.8591], [11.4375, 5.7453, 0.0], [11.4504, 5.7323, 2.8591], [11.4542, 5.7285, 5.7283], [14.2798, -0.0004, -0.0001], [14.3235, 2.8591, -2.8591], [14.3366, 2.8462, 0.0], [14.3237, 2.859, 2.8589], [14.3235, 5.7322, -5.7322], [14.3197, 5.7284, -2.8629], [14.3165, 5.7252, 0.0], [14.3198, 5.7285, 2.8629], [14.3236, 5.7322, 5.7322], [17.1824, 2.9027, -0.0003], [17.1826, 5.7252, -2.8664], [17.1826, 5.7097, -0.0001], [17.1826, 5.7251, 2.8661], [20.0488, 5.7251, -0.0001]]}}, {"defect": "Al on Ni's site", "stoichiometric": {"effective formation energy, eV": {"r²SCAN": 2.18, "PBEsol": 2.12, "RPBE": 1.98}, "log10 of its share of the sites at 400 °C": {"r²SCAN": -14.9, "PBEsol": -14.5, "RPBE": -13.4}}, "0.2 at.% more Al": {"effective formation energy, eV": {"r²SCAN": 0.81, "PBEsol": 0.79, "RPBE": 0.75}, "log10 of its share of the sites at 400 °C": {"r²SCAN": -8.8, "PBEsol": -8.6, "RPBE": -8.4}}, "0.2 at.% more Ni": {"effective formation energy, eV": {"r²SCAN": 2.86, "PBEsol": 2.79, "RPBE": 2.59}, "log10 of its share of the sites at 400 °C": {"r²SCAN": -17.9, "PBEsol": -17.4, "RPBE": -15.9}}, "r²SCAN relaxation volume": 6.6, "in r²SCAN": {"parts": [{"part": "Al on Ni's site", "neighbours": {"Al": "8 at 2.59", "Ni": "6 at 2.80"}, "Bader charge": 0.0, "Bader volume": 13.5}]}, "structure": {"elements, in order": "Al55Ni53", "positions": [[10.0884, 1.4968, -7.0944], [4.3015, 1.4283, -1.4285], [4.3017, 1.4284, 1.4284], [12.8869, 1.4309, -4.2957], [12.887, 4.2957, -7.1603], [7.163, 1.4282, -4.2898], [7.1604, 1.4309, -1.431], [7.1601, 1.4311, 1.4309], [7.1629, 1.4284, 4.2896], [15.6861, 1.4961, -1.4966], [7.163, 4.2898, -1.4284], [7.1628, 4.2898, 1.4282], [15.7517, 4.2956, -4.2956], [15.6859, 7.0946, -7.0948], [10.0197, 1.4283, -4.2898], [10.0222, 1.4309, -1.4312], [10.0225, 1.4311, 1.431], [10.0197, 1.4283, 4.2896], [10.0877, 1.4964, 7.0948], [10.0222, 4.2956, -4.2957], [10.0196, 4.2898, -1.4285], [10.0198, 4.2898, 1.4283], [10.0221, 4.2956, 4.2956], [18.6109, 4.3014, -1.4284], [10.0874, 7.0951, -1.4964], [10.088, 7.0945, 1.4966], [18.611, 7.1628, -4.2898], [12.8811, 1.4283, -1.4285], [12.881, 1.4284, 1.4283], [12.8871, 1.4308, 4.2956], [12.887, 4.2958, -4.2954], [12.887, 4.2956, -1.4311], [12.8869, 4.2956, 1.4308], [12.8871, 4.2956, 4.2958], [12.8869, 4.2955, 7.1601], [12.887, 7.1604, -4.2956], [12.8927, 7.1629, -1.4284], [12.8928, 7.1628, 1.4282], [12.887, 7.1602, 4.2956], [21.4723, 7.1628, -1.4285], [15.6857, 1.4965, 1.4967], [15.7543, 4.3013, -1.4285], [15.7542, 4.3015, 1.4283], [15.7516, 4.2956, 4.2955], [15.7543, 7.1629, -4.2899], [15.7518, 7.1603, -1.4309], [15.7515, 7.1602, 1.4309], [15.7543, 7.1629, 4.2897], [15.6864, 7.0953, 7.095], [18.6111, 4.3014, 1.4284], [18.6135, 7.1603, -1.431], [18.6137, 7.1601, 1.4309], [18.6109, 7.1629, 4.2897], [21.4723, 7.1627, 1.4283], [0.0002, 0.0006, 0.0011], [2.8725, -0.0002, -2.8728], [2.7988, 0.0002, 0.0003], [2.8726, -0.0002, 2.8725], [2.8729, 2.8726, -0.0001], [5.7189, -0.0001, -5.7191], [5.7255, -0.0001, -2.866], [5.7293, -0.0001, -0.0003], [5.7252, -0.0001, 2.8662], [5.7186, -0.0002, 5.7183], [5.7268, 2.8644, -2.8644], [5.725, 2.8662, -0.0002], [5.7268, 2.8646, 2.8647], [5.7185, 5.7186, -0.0004], [8.5915, -0.0002, -5.7932], [8.5912, -0.0002, -2.8621], [8.5915, 0.0003, 0.0006], [8.5913, 0.0, 2.8613], [8.5913, 0.0004, 5.7918], [8.5912, 2.8724, -5.7189], [8.5913, 2.8661, -2.8664], [8.5915, 2.8618, 0.0], [8.5912, 2.8662, 2.866], [8.5914, 2.8723, 5.7188], [8.5912, 5.7187, -2.8727], [8.5913, 5.7921, 0.0002], [8.5913, 5.7187, 2.8724], [11.4575, -0.0001, -2.8662], [11.453, -0.0001, -0.0002], [11.4576, -0.0001, 2.8661], [11.4768, 2.8855, -5.7058], [11.4559, 2.8644, -2.8645], [11.4575, 2.8661, -0.0003], [11.4559, 2.8646, 2.8647], [11.4763, 2.8851, 5.7059], [11.4559, 5.7266, -5.7267], [11.4763, 5.7064, -2.8851], [11.4637, 5.7186, -0.0004], [11.4767, 5.706, 2.8854], [11.4556, 5.7267, 5.7267], [14.3833, -0.0003, 0.0002], [14.2974, 2.8851, -2.8853], [14.3102, 2.8724, -0.0001], [14.2975, 2.8851, 2.885], [14.2973, 5.706, -5.7059], [14.3182, 5.7269, -2.8645], [14.3165, 5.725, -0.0002], [14.318, 5.7267, 2.8645], [14.2976, 5.7062, 5.7063], [17.1826, 2.7985, 0.0001], [17.1827, 5.7252, -2.8662], [17.1826, 5.7292, 0.0], [17.1825, 5.725, 2.8659], [20.0488, 5.7249, -0.0002]]}}, {"defect": "Ni on Al's site", "stoichiometric": {"effective formation energy, eV": {"r²SCAN": 0.68, "PBEsol": 0.67, "RPBE": 0.61}, "log10 of its share of the sites at 400 °C": {"r²SCAN": -5.7, "PBEsol": -5.6, "RPBE": -5.2}}, "0.2 at.% more Al": {"effective formation energy, eV": {"r²SCAN": 2.05, "PBEsol": 2.0, "RPBE": 1.84}, "log10 of its share of the sites at 400 °C": {"r²SCAN": -11.8, "PBEsol": -11.5, "RPBE": -10.3}}, "0.2 at.% more Ni": {"effective formation energy, eV": {"r²SCAN": 0.0, "PBEsol": 0.0, "RPBE": 0.0}, "log10 of its share of the sites at 400 °C": {"r²SCAN": -2.7, "PBEsol": -2.7, "RPBE": -2.7}}, "r²SCAN relaxation volume": -3.2, "in r²SCAN": {"parts": [{"part": "Ni on Al's site", "neighbours": {"Ni": "8 at 2.49", "Al": "6 at 2.81"}, "Bader charge": -0.21, "Bader volume": 11.8}]}, "structure": {"elements, in order": "Al53Ni55", "positions": [[4.2992, 1.4319, -1.4354], [4.2406, 1.4319, 1.4319], [12.8905, 1.4318, -4.2921], [12.8905, 4.2991, -7.1594], [7.1558, 1.4319, -4.2921], [7.1596, 1.4318, -1.4317], [7.1553, 1.4318, 1.4319], [7.1596, 1.4318, 4.2954], [15.7471, 1.4318, -1.4355], [7.1615, 4.2936, -1.4299], [7.1596, 4.2954, 1.4319], [15.7527, 4.2935, -4.2977], [15.7471, 7.1558, -7.1594], [10.0231, 1.4318, -4.3508], [10.0232, 1.4318, -1.436], [10.0232, 1.4318, 1.4319], [10.0232, 1.4318, 4.2997], [10.0231, 1.4318, 7.2144], [10.0232, 4.2992, -4.2921], [10.0232, 4.2954, -1.4317], [10.0232, 4.2997, 1.4318], [10.0232, 4.2954, 4.2954], [18.6144, 4.2991, -1.4355], [10.0232, 7.1558, -1.4355], [10.0231, 7.2145, 1.4319], [18.6144, 7.1558, -4.2921], [12.8867, 1.4318, -1.4317], [12.891, 1.4318, 1.4319], [12.8867, 1.4318, 4.2954], [12.8824, 4.2911, -4.3001], [12.8849, 4.2936, -1.4298], [12.8867, 4.2954, 1.4319], [12.8849, 4.2936, 4.2936], [12.8824, 4.2911, 7.1639], [12.8849, 7.1614, -4.2977], [12.8824, 7.1639, -1.4274], [12.8905, 7.1558, 1.4318], [12.8825, 7.1638, 4.2911], [21.4762, 7.1614, -1.4298], [15.8057, 1.4318, 1.4319], [15.7552, 4.2911, -1.4274], [15.7471, 4.2992, 1.4319], [15.7552, 4.2911, 4.2912], [15.7551, 7.1638, -4.3001], [15.7527, 7.1614, -1.4298], [15.7509, 7.1596, 1.4319], [15.7527, 7.1614, 4.2936], [15.7551, 7.1638, 7.1638], [18.6144, 4.2406, 1.4319], [18.6145, 7.1596, -1.4317], [18.6145, 7.1553, 1.4319], [18.6145, 7.1596, 4.2954], [21.478, 7.1595, 1.4319], [-0.0062, -0.0062, -0.0062], [2.8576, 0.0061, -2.8586], [2.8697, -0.0061, -0.0061], [2.8699, -0.0062, 2.8697], [2.8697, 2.8697, -0.0061], [5.7328, 0.0061, -5.7336], [5.7275, -0.005, -2.8638], [5.7223, 0.0061, 0.0061], [5.7223, 0.0061, 2.8576], [5.7275, -0.0051, 5.7275], [5.7275, 2.8687, -2.8638], [5.7223, 2.8576, 0.0061], [5.7223, 2.8576, 2.8576], [5.7275, 5.7275, -0.005], [8.585, -0.0061, -5.7215], [8.5974, 0.0061, -2.869], [8.5917, 0.0004, 0.0004], [8.5917, 0.0004, 2.8634], [8.5974, 0.006, 5.7327], [8.5852, 2.8699, -5.7214], [8.5974, 2.8576, -2.869], [8.5917, 2.8633, 0.0004], [8.5917, 2.8633, 2.8634], [8.5974, 2.8576, 5.7327], [8.5863, 5.7275, -2.8638], [8.5974, 5.7327, 0.0061], [8.5974, 5.7327, 2.8576], [11.4489, 0.0061, -2.869], [11.4547, 0.0003, 0.0004], [11.4547, 0.0003, 2.8634], [11.461, 2.8698, -5.7214], [11.4489, 2.8576, -2.869], [11.4547, 2.8633, 0.0004], [11.4547, 2.8634, 2.8634], [11.4489, 2.8576, 5.7327], [11.4489, 5.7223, -5.7336], [11.46, 5.7275, -2.8637], [11.4489, 5.7327, 0.0061], [11.4489, 5.7327, 2.8575], [11.4601, 5.7275, 5.7275], [14.324, 0.0061, 0.0061], [14.3188, 2.8687, -2.8638], [14.324, 2.8576, 0.0061], [14.3241, 2.8576, 2.8576], [14.3188, 5.7274, -5.7225], [14.3188, 5.7275, -2.8637], [14.3188, 5.7275, -0.005], [14.3188, 5.7275, 2.8688], [14.3188, 5.7275, 5.7275], [17.1764, 2.8697, -0.006], [17.1775, 5.7275, -2.8638], [17.1887, 5.7223, 0.0061], [17.1887, 5.7223, 2.8577], [20.0402, 5.7223, 0.0061], [10.0231, 1.4319, -7.1593]]}}, {"defect": "Al on Ni's site and Ni interstitial, which the Al interstitial can turn into", "stoichiometric": {"effective formation energy, eV": {"r²SCAN": 5.63, "PBEsol": 5.41, "RPBE": 5.0}, "log10 of its share of the sites at 400 °C": {"r²SCAN": -36.5, "PBEsol": -34.9, "RPBE": -31.8}}, "0.2 at.% more Al": {"effective formation energy, eV": {"r²SCAN": 4.94, "PBEsol": 4.75, "RPBE": 4.39}, "log10 of its share of the sites at 400 °C": {"r²SCAN": -33.4, "PBEsol": -31.9, "RPBE": -29.3}}, "0.2 at.% more Ni": {"effective formation energy, eV": {"r²SCAN": 5.97, "PBEsol": 5.75, "RPBE": 5.31}, "log10 of its share of the sites at 400 °C": {"r²SCAN": -38.0, "PBEsol": -36.3, "RPBE": -33.1}}, "r²SCAN relaxation volume": 25.4, "in r²SCAN": {"parts": [{"part": "Al on Ni's site", "neighbours": {"Ni": "1 at 2.25, 1 at 2.63, 1 at 2.66, 3 at 2.86", "Al": "4 at 2.56, 2 at 2.66, 2 at 2.78"}, "Bader charge": 0.95, "Bader volume": 9.6}, {"part": "Ni interstitial", "neighbours": {"Ni": "1 at 2.09, 1 at 2.39", "Al": "2 at 2.15, 1 at 2.25, 2 at 2.61"}, "Bader charge": -2.43, "Bader volume": 18.4}], "dumbbell": "Ni and Ni share Ni's site, 2.09 Å apart along about ⟨011⟩.", "the parts' distances from each other, from an antisite's lattice site": [2.16], "other atoms far off any site, with that distance": [["Ni", 0.99]]}, "structure": {"elements, in order": "Al55Ni54", "positions": [[9.9971, 1.4331, -7.0228], [4.2807, 1.4331, -1.4353], [4.2986, 1.4207, 1.4388], [12.9453, 1.4325, -4.2959], [12.8642, 4.2986, -7.1609], [6.8597, 1.5928, -4.1333], [7.1255, 1.4566, -1.4003], [7.1561, 1.4327, 1.4271], [7.1845, 1.4153, 4.2858], [15.6918, 1.4981, -1.501], [7.178, 4.2858, -1.4239], [7.1329, 4.2614, 1.3963], [15.7684, 4.2983, -4.3139], [15.3794, 6.9524, -7.2784], [10.3236, 1.5947, -4.1332], [10.0574, 1.4573, -1.3997], [10.0264, 1.4326, 1.4271], [9.9976, 1.415, 4.2857], [10.0817, 1.4969, 7.0914], [10.0528, 4.3312, -4.2549], [10.0049, 4.2866, -1.4233], [10.0494, 4.2622, 1.3968], [10.0054, 4.2982, 4.2768], [18.5816, 4.2982, -1.4343], [10.1567, 7.0607, -1.5166], [10.391, 6.9557, 1.3157], [18.5587, 7.2138, -4.3562], [12.9018, 1.4333, -1.4352], [12.8843, 1.4206, 1.439], [12.8291, 1.4318, 4.2949], [12.9049, 4.2854, -4.298], [13.0139, 4.2837, -1.4311], [12.91, 4.2986, 1.4306], [12.868, 4.2856, 4.2932], [12.759, 4.2823, 7.1587], [12.8849, 7.1654, -4.3037], [12.9243, 7.1561, -1.4239], [12.9695, 7.1558, 1.4251], [12.8887, 7.1657, 4.2878], [21.4407, 7.156, -1.4241], [15.7763, 1.434, 1.5693], [15.7835, 4.2987, -1.434], [15.7714, 4.2946, 1.444], [15.7212, 4.3308, 4.336], [15.8066, 7.2139, -4.3553], [15.761, 7.1624, -1.4291], [15.7677, 7.1582, 1.4349], [15.759, 7.1633, 4.3001], [15.6164, 7.0595, 7.074], [18.5936, 4.2948, 1.4439], [18.6045, 7.1622, -1.4288], [18.5974, 7.1583, 1.4349], [18.6061, 7.1634, 4.3], [21.3948, 7.1552, 1.4245], [-0.0019, -0.068, -0.1136], [2.8742, -0.0097, -2.8693], [2.8567, 0.0481, -0.0267], [2.8753, -0.0061, 2.8678], [2.8105, 2.8338, 0.0458], [5.7167, -0.0085, -5.7243], [5.6949, -0.0406, -2.848], [5.7288, 0.0161, -0.005], [5.7546, -0.002, 2.8682], [5.7172, -0.0104, 5.7223], [5.6188, 2.9591, -2.7687], [5.6831, 2.8689, -0.0042], [5.7296, 2.8685, 2.8495], [5.6011, 5.6088, -0.1103], [8.5923, 0.6713, -4.9991], [8.5928, 0.0508, -2.7173], [8.5912, 0.0145, -0.0153], [8.5911, -0.0024, 2.8366], [8.5907, -0.033, 5.8527], [8.592, 2.9965, -5.642], [8.5909, 2.8189, -2.9017], [8.5915, 2.8557, -0.0044], [8.5911, 2.8779, 2.8429], [8.5913, 2.8691, 5.7101], [8.5915, 5.7296, -2.8378], [8.5911, 5.8675, 0.0415], [8.5905, 5.6097, 2.8016], [11.4867, -0.0394, -2.8477], [11.4542, 0.0159, -0.0049], [11.4285, -0.0019, 2.8677], [11.5008, 2.8987, -5.7471], [11.564, 2.9596, -2.7669], [11.4994, 2.8693, -0.0034], [11.4528, 2.8679, 2.8491], [11.4279, 2.8854, 5.6868], [11.4481, 5.7193, -5.7086], [11.5331, 5.6939, -2.8764], [11.5808, 5.612, -0.1074], [11.5067, 5.6893, 2.9204], [11.401, 5.7506, 5.6934], [14.3277, 0.0499, -0.0278], [14.3454, 2.8871, -2.904], [14.3716, 2.8336, 0.0452], [14.2726, 2.8993, 2.8459], [14.2674, 5.6888, -5.6696], [14.372, 5.7507, -2.8975], [14.3677, 5.7148, 0.003], [14.3257, 5.7196, 2.8831], [14.2402, 5.6934, 5.7145], [17.1829, 2.7846, 0.0093], [17.1831, 5.7518, -2.8967], [17.1826, 5.7232, 0.0011], [17.1824, 5.7093, 2.8932], [19.9972, 5.7143, 0.0026], [-0.004, -0.7182, 2.0355]]}}, {"defect": "Al interstitial", "stoichiometric": {"effective formation energy, eV": {"r²SCAN": 5.94, "PBEsol": 5.67, "RPBE": 5.22}, "log10 of its share of the sites at 400 °C": {"r²SCAN": -38.8, "PBEsol": -36.8, "RPBE": -33.4}}, "0.2 at.% more Al": {"effective formation energy, eV": {"r²SCAN": 5.25, "PBEsol": 5.0, "RPBE": 4.61}, "log10 of its share of the sites at 400 °C": {"r²SCAN": -35.7, "PBEsol": -33.8, "RPBE": -30.9}}, "0.2 at.% more Ni": {"effective formation energy, eV": {"r²SCAN": 6.28, "PBEsol": 6.0, "RPBE": 5.53}, "log10 of its share of the sites at 400 °C": {"r²SCAN": -40.3, "PBEsol": -38.2, "RPBE": -34.7}}, "r²SCAN relaxation volume": 25.2, "in r²SCAN": {"parts": [{"part": "Al interstitial", "neighbours": {"Ni": "2 at 2.15, 4 at 2.53", "Al": "1 at 2.23, 2 at 2.44"}}], "dumbbell": "Al and Al share Al's site, 2.23 Å apart along about ⟨01-1⟩.", "other atoms far off any site, with that distance": [["Al", 1.12]]}}, {"defect": "Ni interstitial", "stoichiometric": {"effective formation energy, eV": {"r²SCAN": 4.05, "PBEsol": 3.88, "RPBE": 3.6}, "log10 of its share of the sites at 400 °C": {"r²SCAN": -26.7, "PBEsol": -25.5, "RPBE": -23.4}}, "0.2 at.% more Al": {"effective formation energy, eV": {"r²SCAN": 4.73, "PBEsol": 4.55, "RPBE": 4.21}, "log10 of its share of the sites at 400 °C": {"r²SCAN": -29.8, "PBEsol": -28.4, "RPBE": -25.9}}, "0.2 at.% more Ni": {"effective formation energy, eV": {"r²SCAN": 3.7, "PBEsol": 3.54, "RPBE": 3.29}, "log10 of its share of the sites at 400 °C": {"r²SCAN": -25.2, "PBEsol": -24.0, "RPBE": -22.1}}, "r²SCAN relaxation volume": 19.2, "in r²SCAN": {"parts": [{"part": "Ni interstitial", "neighbours": {"Ni": "1 at 2.08, 2 at 2.37", "Al": "2 at 2.14, 4 at 2.59"}, "Bader charge": -1.81, "Bader volume": 16.2}], "dumbbell": "Ni and Ni share Ni's site, 2.08 Å apart along about ⟨101⟩.", "other atoms far off any site, with that distance": [["Ni", 1.04]]}, "structure": {"elements, in order": "Al54Ni55", "positions": [[10.1832, 1.7569, -6.9988], [4.2976, 1.4208, -1.4244], [4.3245, 1.4643, 1.4613], [12.8871, 1.407, -4.2956], [12.8812, 4.3151, -7.1546], [7.1675, 1.4203, -4.2945], [7.1643, 1.4149, -1.4275], [7.157, 1.4335, 1.4344], [7.1303, 1.4648, 4.2668], [15.591, 1.7578, -1.5922], [7.1541, 4.2264, -1.4373], [7.1644, 4.2906, 1.4268], [15.7457, 4.3155, -4.29], [15.8148, 7.2174, -7.2237], [10.0526, 1.4647, -4.267], [10.0257, 1.4335, -1.4346], [10.0183, 1.415, 1.4272], [10.0151, 1.4206, 4.294], [9.958, 1.3738, 7.2235], [10.0283, 4.3152, -4.3015], [10.0183, 4.2907, -1.4272], [10.0284, 4.227, 1.4368], [10.0282, 4.276, 4.2896], [18.6097, 4.3003, -1.4269], [9.9588, 7.2173, -1.3679], [10.1836, 6.8335, 1.5928], [18.6441, 7.1262, -4.2668], [12.8583, 1.4645, -1.4613], [12.885, 1.4208, 1.424], [12.8867, 1.401, 4.2957], [12.887, 4.4177, -4.2957], [12.8926, 4.3154, -1.4367], [12.8811, 4.2758, 1.4364], [12.8865, 4.1726, 4.2954], [12.8926, 4.2756, 7.1546], [12.8868, 7.19, -4.2956], [12.8886, 7.1706, -1.4241], [12.9154, 7.1272, 1.4609], [12.8869, 7.1844, 4.2955], [21.4495, 7.1267, -1.4612], [15.8151, 1.3736, 1.3676], [15.7455, 4.3643, -1.437], [15.7554, 4.3004, 1.4269], [15.7457, 4.2757, 4.3011], [15.7586, 7.1706, -4.2942], [15.7555, 7.176, -1.4274], [15.748, 7.1576, 1.4344], [15.721, 7.1261, 4.2665], [15.5892, 6.8317, 6.9975], [18.6199, 4.3641, 1.4372], [18.6171, 7.1575, -1.4345], [18.6098, 7.176, 1.4273], [18.6069, 7.1704, 4.2939], [21.4763, 7.1704, 1.4239], [2.8365, 0.0002, -2.8365], [3.0024, 0.0012, 0.0505], [2.8028, 0.0, 2.8031], [2.8859, 2.8996, -0.0428], [5.7536, -0.0001, -5.7544], [5.728, -0.0001, -2.8636], [5.7128, 0.0001, 0.0204], [5.724, 0.0, 2.8678], [5.7888, 0.0003, 5.7881], [5.7276, 2.816, -2.8642], [5.719, 2.8613, 0.0145], [5.7205, 2.9022, 2.8708], [5.7055, 5.6906, 0.0437], [8.644, -0.0009, -5.5891], [8.6124, -0.0003, -2.879], [8.5913, -0.0003, -0.0001], [8.5705, -0.0004, 2.879], [8.5395, -0.0009, 5.5883], [8.5484, 2.9004, -5.7054], [8.6057, 2.8617, -2.8724], [8.5914, 2.8393, -0.0002], [8.5769, 2.862, 2.872], [8.6342, 2.9008, 5.705], [8.6347, 5.6909, -2.8864], [8.591, 5.7096, -0.0007], [8.5478, 5.6909, 2.8856], [11.4588, 0.0, -2.8676], [11.4698, 0.0001, -0.0207], [11.4546, 0.0, 2.8633], [11.5605, 2.9723, -5.6226], [11.4622, 2.9023, -2.8708], [11.4633, 2.8615, -0.0146], [11.4549, 2.8161, 2.8636], [11.4233, 2.8078, 5.7593], [11.4553, 5.7748, -5.7274], [11.4237, 5.7829, -2.8322], [11.4767, 5.6912, -0.0433], [11.5611, 5.6184, 2.9689], [11.4622, 5.6886, 5.7204], [14.18, 0.0003, -0.051], [14.2136, 2.9726, -2.9691], [14.2966, 2.9001, 0.0429], [14.35, 2.8081, 2.8322], [14.3502, 5.783, -5.7594], [14.3187, 5.775, -2.8638], [14.3103, 5.7297, 0.0145], [14.3114, 5.6887, 2.8704], [14.2123, 5.6177, 5.6211], [17.1832, 2.8825, 0.0007], [17.1972, 5.7295, -2.8722], [17.1827, 5.7519, 0.0001], [17.168, 5.7294, 2.8723], [20.0549, 5.7294, -0.0147], [0.7343, -0.0007, 0.7329], [-0.7363, -0.0023, -0.7355]]}}], "run_times": ["r²SCAN relaxation of the crystal, and its stresses in each functional, in our DFT code (2 atoms): 17 s on 16 vCPUs (AMD EPYC).", "r²SCAN relaxation in our DFT code, 10 runs (107 to 109 atoms): 10 to 101 s each on 16 vCPUs (AMD EPYC).", "r²SCAN single point, with a search for lower electronic states, in our DFT code, 8 runs (107 to 109 atoms): 18 to 25 s each on one H200.", "PBEsol single point, with a search for lower electronic states, in our DFT code, 8 runs (107 to 109 atoms): 14 to 23 s each on one H200.", "RPBE single point, with a search for lower electronic states, in our DFT code, 8 runs (107 to 109 atoms): 13 to 26 s each on one H200.", "r²SCAN vibrations in our DFT code, 8 runs (107 to 109 atoms): 14 to 297 s each on one H200.", "search for forms on a learned potential, 6 runs (107 to 109 atoms): 23 to 97 s each on 16 vCPUs (AMD EPYC, Intel Xeon).", "r²SCAN single points on proposed structures in our DFT code, 6 runs (107 to 109 atoms): 22 to 68 s each on 16 vCPUs (AMD EPYC)."]}